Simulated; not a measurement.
{"title": "Sn dissolved in Ti₂AlC", "series": ["Guests in Ti₂AlC, between the sites", "Guests in Ti₂AlC, on the Al site", "Guests in Ti₂AlC, on the C site", "Guests in Ti₂AlC, on the Ti site", "Sn in conducting carbides, between the sites", "Sn in conducting carbides, on a metal's site", "Sn in conducting carbides, on a non-metal's site"], "method": "Plane-wave PAW DFT in our DFT code, in a neutral periodic cell of the ideal crystal, of fixed size, at 0 K, with no zero-point energy or spin–orbit coupling. The learned potential PET-OMat-S 1.0 proposed starting structures, and gives none of the values. r²SCAN relaxed them with quicker settings: a 2×2×2 k-mesh, a smearing of 0.2 eV, coarser grids, larger cores for a host's late metals, and plane waves that fade out around 390 eV. r²SCAN's energies are single points at those structures, on a 6×6×5 mesh (interpolated from a coarser one) with that cutoff at 390 eV and a search for lower electronic and magnetic states, and are extrapolated from a smearing of 0.1 eV to none. PBEsol, RPBE and optB86b-vdW gave single points on the coarse mesh, with spin only where r²SCAN has moments and with those structures stretched to each one's own lattice, and take r²SCAN's correction for the mesh.", "definitions": "A solution energy is that of putting one guest atom in the crystal, and is positive where that costs energy. The guest comes from white (β) Sn. A removed host atom joins its own pure element (hexagonal close-packed Ti; face-centred cubic Al; diamond), so energies for different sites aren't for one equilibrium. A relaxation volume is by how much the defect would swell the crystal at a fixed shape (which the bulk modulus also assumes), from the cell's pressure. The strain energy is roughly what that swelling would take off the solution energy, and hasn't been taken off.", "known_errors": "These solution energies haven't been checked against measurements. In tests, a final mesh 1.6 times as dense moved 9 solution energies by 0.03 eV on average (0.9% of their size, and 0.06 eV at most). Cells of twice the size moved 15 solution energies by 0.05 eV on average (1.4% of their size, and 0.19 eV at most). VASP in our DFT code's place moved 9 solution energies by 0.01 eV on average (0.3% of their size, and 0.03 eV at most).", "host": {"name": "Ti₂AlC", "structure": "layered MAX phase", "space_group": "P6_3/mmc (194)", "r²SCAN lattice constants, Å": [3.055, 3.055, 13.717], "r²SCAN bulk modulus, GPa": 147, "supercell": "128 sites, at least 12.22 Å from their images", "formation energy, eV per atom": {"r²SCAN": -0.83, "PBEsol": -0.77, "RPBE": -0.74, "optB86b-vdW": -0.77}, "r²SCAN mean Bader charges, e": {"Ti": 1.45, "Al": -0.82, "C": -2.07}}, "sites": {"on the Ti site": {"solution energy, eV": {"against pure Ti": {"r²SCAN": 3.53, "PBEsol": 3.4, "RPBE": 3.44, "optB86b-vdW": 3.43}}, "agreement": "r²SCAN, PBEsol, RPBE and optB86b-vdW put it from 3.40 to 3.53 eV, a spread of 4% of r²SCAN's value.", "in r²SCAN": {"guest's nearest atoms' distances, Å": {"C": [2.39, 2.39, 2.4], "Al": [2.87, 2.87, 2.87], "Ti": [3.08, 3.08, 3.08, 3.08, 3.08, 3.08]}, "guest's Bader charge, e": 0.13, "guest's Bader volume, Å³": 21.2, "guest's moment, μB": 0.0, "relaxation volume, Å³": 4.5, "those distances in the perfect crystal, Å": {"C": [2.1, 2.1, 2.1]}, "guest's distance from the site, Å": 0.35, "largest move of a host atom, Å": 0.3, "strain energy of the fixed cell, eV": 0.01, "atoms around the guest (x y z from it, Å)": "C 1.58 -0.91 1.55; C -1.58 -0.91 1.55; C 0.00 1.82 1.55; Al -1.78 1.03 -2.01; Al 1.78 1.03 -2.01; Al 0.00 -2.06 -2.01; Ti -1.53 -2.65 0.35; Ti -3.06 -0.01 0.36; Ti 1.54 -2.65 0.35; Ti -1.53 2.66 0.35; Ti 3.06 -0.01 0.36; Ti 1.53 2.66 0.35; Ti 1.51 0.87 2.63; Ti -1.51 0.87 2.63; Ti 0.00 -1.74 2.63"}}, "on the Al site": {"solution energy, eV": {"against pure Al": {"r²SCAN": -0.57, "PBEsol": -0.63, "RPBE": -0.44, "optB86b-vdW": -0.53}}, "agreement": "r²SCAN, PBEsol, RPBE and optB86b-vdW put it from -0.63 to -0.44 eV, a spread of 33% of r²SCAN's value.", "in r²SCAN": {"guest's nearest atoms' distances, Å": {"Ti": [2.9, 2.9, 2.9, 2.9, 2.91, 2.91], "Al": [3.14, 3.14, 3.14, 3.14, 3.14, 3.15]}, "guest's Bader charge, e": -1.27, "guest's Bader volume, Å³": 28.5, "guest's moment, μB": 0.0, "relaxation volume, Å³": 3.7, "those distances in the perfect crystal, Å": {"Ti": [2.89, 2.89, 2.89, 2.89, 2.89, 2.89], "Al": [3.05, 3.05, 3.05, 3.05, 3.05, 3.05]}, "guest's distance from the site, Å": 0.0, "largest move of a host atom, Å": 0.09, "strain energy of the fixed cell, eV": 0.0, "atoms around the guest (x y z from it, Å)": "Ti 1.55 -0.89 2.29; Ti -1.55 -0.89 -2.29; Ti -1.55 -0.89 2.29; Ti 1.55 -0.89 -2.29; Ti 0.00 1.79 2.29; Ti 0.00 1.79 -2.29; Al 1.57 -2.72 0.00; Al 1.58 2.72 0.00; Al -1.57 -2.72 0.00; Al -1.58 2.72 0.00; Al -3.14 0.01 0.00; Al 3.15 0.01 0.00"}}, "on the C site": {"solution energy, eV": {"against pure C": {"r²SCAN": 7.49, "PBEsol": 7.09, "RPBE": 7.09, "optB86b-vdW": 7.06}}, "agreement": "r²SCAN, PBEsol, RPBE and optB86b-vdW put it from 7.06 to 7.49 eV, a spread of 6% of r²SCAN's value.", "in r²SCAN": {"guest's nearest atoms' distances, Å": {"Ti": [2.46, 2.46, 2.46, 2.46, 2.46, 2.46], "C": [3.1, 3.1, 3.1, 3.1, 3.1, 3.1]}, "guest's Bader charge, e": -1.05, "guest's Bader volume, Å³": 22.2, "guest's moment, μB": 0.0, "relaxation volume, Å³": 25.5, "those distances in the perfect crystal, Å": {"Ti": [2.1, 2.1, 2.1, 2.1, 2.1, 2.1]}, "guest's distance from the site, Å": 0.0, "largest move of a host atom, Å": 0.35, "strain energy of the fixed cell, eV": 0.17, "atoms around the guest (x y z from it, Å)": "Ti 0.00 -2.07 -1.32; Ti 0.00 2.07 1.32; Ti 1.80 1.04 -1.31; Ti -1.80 1.04 -1.31; Ti 1.80 -1.04 1.32; Ti -1.80 -1.04 1.32; C 3.10 0.00 0.00; C -3.10 0.00 0.00; C 1.55 -2.69 0.00; C -1.55 2.69 0.00; C 1.55 2.69 0.00; C -1.55 -2.69 0.00"}}, "added, as an interstitial": {"solution energy, eV": {"r²SCAN": 0.23, "PBEsol": 0.22, "RPBE": 0.41, "optB86b-vdW": 0.25}, "agreement": "r²SCAN, PBEsol, RPBE and optB86b-vdW put it from 0.22 to 0.41 eV, a spread of 83% of r²SCAN's value.", "in r²SCAN": {"form": "The guest is on a site of Al, 0.03 Å from its centre. Empty or shared site: Al (3.0 Å from the guest). An atom of Al (3.4 Å from the guest) lies off the sites, 2.38 Å from an atom of Al. An atom of Al (3.8 Å from the guest) lies off the sites, 2.38 Å from an atom of Al.", "guest's nearest atoms' distances, Å": {"Ti": [2.89, 2.89, 2.89, 2.89, 2.92, 2.92], "Al": [3.09, 3.11, 3.12, 3.18, 3.32, 3.35]}, "guest's moment, μB": 0.0, "relaxation volume, Å³": 15.2, "atoms around the guest (x y z from it, Å)": "Ti 0.04 -1.77 2.28; Ti 0.04 -1.77 -2.28; Ti -1.53 0.89 2.29; Ti -1.53 0.89 -2.29; Ti 1.57 0.89 -2.30; Ti 1.57 0.89 2.30; Al 1.56 2.66 0.00; Al -3.11 -0.03 0.00; Al -1.52 2.72 0.00; Al 3.18 0.04 0.00; Al 2.12 -2.55 0.00; Al -0.12 -3.35 0.00", "strain energy of the fixed cell, eV": 0.06}}}, "run_times": ["r²SCAN relaxation of the perfect supercell, in our DFT code (128 atoms): 74 s on 16 vCPUs (AMD EPYC).", "r²SCAN single points at the full cutoff, on the fine mesh with a search for lower electronic states, and on the coarse mesh, in our DFT code (128 atoms): 352 s on 32 vCPUs (AMD EPYC).", "single points in PBEsol, RPBE, optB86b-vdW, in our DFT code (128 atoms): 175 s on 8 vCPUs (AMD EPYC).", "relaxations of a reference crystal or molecule in each functional, in our DFT code, 10 runs (1 to 8 atoms): 4 to 49 s each on 8 vCPUs (AMD EPYC, Intel Xeon).", "a search for single sites' forms with the learned potential PET-OMat-S 1.0, which only proposes structures, 3 runs (128 atoms): 57 to 94 s each on 4 vCPUs (Intel Xeon).", "r²SCAN relaxations of one site, in our DFT code, 3 runs (128 atoms): 58 to 102 s each on 8 vCPUs (AMD EPYC).", "r²SCAN single points at the full cutoff, on the fine mesh with a search for lower electronic states, and on the coarse mesh, in our DFT code, 7 runs (128 to 129 atoms): 32 to 43 s each on one H100.", "single points in PBEsol, RPBE, optB86b-vdW, in our DFT code, 4 runs (128 to 129 atoms): 16 to 48 s each on one H100.", "a search for forms and paths with the learned potential PET-OMat-S 1.0, which only proposes structures, 2 runs (129 atoms): 2,133 to 2,704 s each on 8 vCPUs (AMD EPYC).", "a stretch of the search for the lowest path, which is many r²SCAN relaxations and elastic bands, in our DFT code (129 atoms): 465 s on one H100."]}